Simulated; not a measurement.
{"material": "Fm-3m LaP(100) on Pnma BaCu₂Se₂(100)", "family": "junctions of semiconductors and insulators", "design": {"substrate": "BaCu2Se2", "film": "LaP", "fit": 1}, "method": "One abrupt interface between two stoichiometric slabs in vacuum, at 0 K, with the film strained to the substrate. Indices are on the axes of each space group's standard setting. Each crystal was relaxed beforehand in r²SCAN+rVV10 in VASP. The learned potential PET-MAD ranked its faces and endings, and with D3 chose the arrangement, and but for magnetic metals and some other magnets set the film's thinning and inner displacements and each slab's far face, which DFT holds as they are. r²SCAN+rVV10 in our DFT code (PAW, 480 eV, dipole correction) relaxed up to 6 Å on each side of the interface, and the same atoms of each slab alone, for up to three pairs of endings. The values are those of the pair with the highest work of separation less the cost of its two cuts, which is the potential's less what the bare slabs gain in DFT. Band edges are those of the unstrained bulk crystals in HSE06, plus any spin–orbit shift from r²SCAN in VASP, lined up by the atoms' potentials in each slab's middle, and followed to the interface along any field there.", "check_against_measurements": {"summary": "The valence offsets were compared with published measurements on 103 pairs, whatever face was measured, and the conduction offsets on 40, many of them derived from measured gaps. They were 0.91 and 0.93 eV off (root mean square). Half of the valence offsets were within 0.38 eV, but 19 missed by over 1 eV, and the worst by 3.9 eV. Sorted afterwards, those with a face that is said to be made neutral by a partly filled plane, or with a warning of a field, did no better than predicting no change, and those with a gap of over 6 eV were about 1.2 eV off. The work and the dipole are unchecked. About a fifth of the library was added after this comparison: most of its magnets, ordered alloys and semimetals, every crystal of over 24 atoms, and those with Pr, Nd or a noble gas.", "properties": {"valence offset": {"bar": "missed, with a mean error in a change of 0.92 eV, against a bar of 0.35 and 1.76 for predicting no change", "least_change_taken_as_resolved": "0.95 eV"}, "conduction offset": {"bar": "missed, with a mean error in a change of 0.70 eV, against a bar of 0.35 and 1.42 for predicting no change", "least_change_taken_as_resolved": "0.95 eV"}}}, "known_limit": "Our DFT code often warns that a k-mesh, which is shifted off Γ, lacks the crystal's symmetry. For 107 bulk crystals with that warning, the HSE06 gaps were within 0.1 eV of VASP's. Its effect on the slabs is untested.", "warnings": ["Nothing tests how far the two crystals would react in time, or whether this interface could be grown. Other faces, endings or oxygen contents can give very different values."], "caution": "Some of these results are doubtful; see the notes after them.", "substrate": {"formula": "BaCu2Se2", "space_group": "Pnma", "lattice_lengths_A": [9.511, 4.175, 10.752], "face": "(100)", "cells_in_the_ending": 1, "outer_planes_before_relaxing": "Cu₂, Se at 0.5 Å, Se at 0.9 Å, Cu₂ at 1.4 Å", "on_the_relaxed_bare_face": "each element's outermost atom lies at a depth of 0.0 Å for Cu, 0.1 Å for Se and 2.7 Å for Ba", "hse06_gap_eV": 1.69, "r2scan_rvv10_gap_without_spin_orbit_coupling_eV": 1.0, "spin_orbit_coupling_included": true, "bare_ionisation_energy_eV": 5.47, "bare_electron_affinity_eV": 3.78}, "film": {"formula": "LaP", "space_group": "Fm-3m", "lattice_lengths_A": [6.05, 6.05, 6.05], "face": "(100)", "cells_in_the_ending": 1, "outer_planes_before_relaxing": "LaP, LaP at 3.0 Å", "on_the_relaxed_bare_face": "each element's outermost atom lies at a depth of 0.0 Å for P and 0.0 Å for La", "note": "The lattice lengths are the unstrained crystal's, and the bare levels the strained film's.", "hse06_gap_eV": 0.07, "r2scan_rvv10_gap_without_spin_orbit_coupling_eV": 0.05, "spin_orbit_coupling_included": true, "bare_ionisation_energy_eV": 3.9, "bare_electron_affinity_eV": 3.82}, "fit": "5 cells of LaP(100) on 2 of BaCu₂Se₂(100), with [011] along [010], in 89.8 Å² and 180 atoms; the film is strained by +0.5% and −2.4% in the plane and +0.5% along its normal", "values": {"valence_offset_eV": 0.81, "conduction_offset_eV": -0.81, "work_of_separation_J_per_m2": 1.4, "shortest_distance_across_A": 2.16, "interface_dipole_eV": -0.76, "alignment": "straddling (type I), with the lower conduction edge in LaP and the higher valence edge in LaP"}, "standard_errors": {}, "definitions": {"valence_offset_eV": "The film's valence edge less the substrate's.", "conduction_offset_eV": "The film's conduction edge less the substrate's.", "work_of_separation_J_per_m2": "The energy to part the interface into two relaxed slabs, with the film still strained.", "shortest_distance_across_A": "The shortest distance between an atom of the substrate and one of the film.", "interface_dipole_eV": "How far joining raises the film's levels against the substrate's, from where a common vacuum level puts them."}, "search": ["the learned potential PET-MAD, with D3's dispersion, relaxed 30 placings of 3 pairs of endings, and has a work of separation of 1.48 J/m² for this one", "BaCu₂Se₂ ends, before relaxing and in one cell of its face, in Cu₂, Se at 0.5 Å, Se at 0.9 Å, Cu₂ at 1.4 Å", "LaP ends, before relaxing and in one cell of its face, in LaP, LaP at 3.0 Å"], "other_endings": ["in the same DFT with BaCu₂Se₂ ending in Ba, Se at 0.8 Å, Cu₂ at 1.7 Å, Se at 2.1 Å (the cut goes through a plane of Ba₂, and leaves it partly filled, with Ba), which ranks 0.42 J/m² behind: valence offset +0.12 eV, conduction offset −1.50 eV, dipole +0.92 eV and work of separation 1.01 J/m², with a bare ionisation energy of 3.10 eV for BaCu₂Se₂ and P–Cu nearest across (its joined cell's furthest atom, of Cu, moved 2.22 Å; less sure, for charge in r²SCAN's own bands and a rearranged joined cell)", "in the same DFT with BaCu₂Se₂ ending in Se, Ba₂ at 0.9 Å, Se at 1.7 Å, Cu₂ at 2.6 Å, which ranks 0.81 J/m² behind: valence offset +0.12 eV, conduction offset −1.49 eV, dipole +0.08 eV and work of separation 0.59 J/m², with a bare ionisation energy of 3.94 eV for BaCu₂Se₂ and La–Se nearest across (its joined cell's furthest atom, of Se, moved 0.35 Å; less sure, for a field in a slab and charge in r²SCAN's own bands)"], "bonding": "shortest distance across 2.16 Å (P–Cu, the film's atom first); contacts within 1.17 times their covalent radii and 0.7 Å of both atoms' shortest: P–Cu 4.5 per nm² at 2.16–2.28 Å, La–Se 6.7 per nm² at 2.99–3.74 Å, La–Cu 4.5 per nm² at 3.51–3.78 Å", "structure": {"cell_A": [[4.175, 0.0, 0.0], [0.0, 21.503, 0.0], [0.0, 0.0, 60.48]], "symbols": "Se Ba Ba Se Cu Cu Se Se Cu Cu Se Ba Ba Se Cu Cu Se Se Cu Cu Se Ba Ba Se Cu Cu Se Se Cu Cu Se Ba Ba Se Cu Cu Se Se Cu Cu Se Ba Ba Se Cu Cu Se Se Cu Cu Se Ba Ba Se Cu Cu Se Se Cu Cu Se Ba Ba Se Cu Cu Se Se Cu Cu Se Ba Ba Se Cu Cu Se Se Cu Cu Se Ba Ba Se Cu Cu Se Se Cu Cu Se Ba Ba Se Cu Cu Se Se Cu Cu La P La P La P La P La P La P La P La P La P La P La P La P La P La P La P La P La P La P La P La P La P La P La P La P La P La P La P La P La P La P La P La P La P La P La P La P La P La P La P La P", "substrate_atoms": 100, "positions_from_the_learned_potential_A": [[3.13, 4.97, 7.14], [1.04, 7.09, 7.97], [3.13, 2.05, 8.25], [1.04, 10.36, 8.7], [3.12, 4.95, 9.57], [3.13, 9.57, 9.77], [1.04, 3.57, 10.27], [3.13, 7.22, 10.59], [1.04, 1.12, 10.86], [1.04, 5.89, 11.17], [3.13, 0.39, 11.87], [1.04, 8.85, 12.68], [3.13, 3.47, 12.84], [1.04, 5.8, 13.63], [3.13, 0.47, 14.4], [3.13, 6.57, 14.62], [1.04, 1.82, 14.93], [3.13, 8.93, 15.35], [1.04, 4.18, 15.66], [1.04, 10.29, 15.88], [3.13, 4.96, 16.65], [1.04, 7.28, 17.44], [3.13, 1.91, 17.6], [1.04, 10.33, 18.38], [3.13, 4.91, 19.16], [3.13, 9.55, 19.37], [1.04, 3.55, 19.69], [3.13, 7.2, 20.1], [1.04, 1.2, 20.42], [1.04, 5.84, 20.63], [3.13, 0.42, 21.41], [1.04, 8.85, 22.19], [3.13, 3.47, 22.35], [1.04, 5.8, 23.14], [3.13, 0.47, 23.91], [3.13, 6.57, 24.13], [1.04, 1.82, 24.44], [3.13, 8.93, 24.86], [1.05, 4.15, 25.15], [1.05, 10.25, 25.29], [3.14, 4.91, 26.08], [1.04, 7.23, 26.84], [3.14, 1.91, 27.22], [1.04, 10.31, 27.84], [3.2, 5.03, 28.56], [3.12, 9.74, 28.82], [1.1, 3.95, 29.21], [3.08, 7.38, 29.34], [1.02, 1.72, 30.21], [0.98, 6.37, 30.2], [3.13, 15.72, 7.14], [1.04, 17.84, 7.97], [3.13, 12.8, 8.25], [1.04, 21.11, 8.7], [3.12, 15.71, 9.57], [3.13, 20.32, 9.77], [1.04, 14.32, 10.27], [3.13, 17.97, 10.59], [1.04, 11.87, 10.86], [1.04, 16.64, 11.17], [3.13, 11.15, 11.87], [1.04, 19.6, 12.68], [3.13, 14.22, 12.84], [1.04, 16.55, 13.63], [3.13, 11.22, 14.4], [3.13, 17.32, 14.62], [1.04, 12.57, 14.93], [3.13, 19.68, 15.35], [1.04, 14.93, 15.66], [1.04, 21.04, 15.88], [3.13, 15.71, 16.65], [1.04, 18.03, 17.44], [3.13, 12.66, 17.6], [1.04, 21.08, 18.38], [3.13, 15.66, 19.16], [3.13, 20.31, 19.37], [1.04, 14.31, 19.69], [3.13, 17.95, 20.1], [1.04, 11.95, 20.42], [1.04, 16.59, 20.63], [3.13, 11.17, 21.41], [1.04, 19.6, 22.19], [3.13, 14.22, 22.35], [1.04, 16.55, 23.14], [3.13, 11.22, 23.91], [3.13, 17.32, 24.13], [1.04, 12.57, 24.44], [3.13, 19.68, 24.86], [1.04, 14.92, 25.19], [1.05, 20.99, 25.11], [3.13, 15.69, 26.18], [1.04, 18.0, 27.0], [3.13, 12.6, 27.0], [1.05, 21.29, 28.76], [3.1, 15.3, 28.73], [3.14, 20.13, 29.17], [1.05, 13.86, 29.19], [3.12, 17.65, 29.43], [1.03, 11.31, 29.99], [1.01, 16.15, 30.2], [1.0, 2.35, 53.29], [3.08, 4.5, 53.34], [3.08, 4.5, 50.34], [0.99, 2.35, 50.37], [0.99, 2.34, 47.35], [3.08, 4.49, 47.35], [3.08, 4.49, 44.31], [0.99, 2.34, 44.31], [0.99, 2.34, 41.27], [3.08, 4.49, 41.27], [3.08, 4.49, 38.23], [0.99, 2.34, 38.23], [1.0, 2.35, 35.25], [3.08, 4.48, 35.16], [3.07, 4.42, 32.03], [0.98, 2.23, 32.37], [1.0, 19.56, 53.29], [3.08, 0.2, 53.34], [3.08, 0.2, 50.34], [0.99, 19.55, 50.37], [0.99, 19.54, 47.35], [3.08, 0.19, 47.35], [3.08, 0.19, 44.31], [0.99, 19.54, 44.31], [0.99, 19.54, 41.27], [3.08, 0.19, 41.27], [3.08, 0.19, 38.23], [0.99, 19.54, 38.23], [1.0, 19.56, 35.28], [3.08, 0.2, 35.25], [3.08, 0.11, 32.31], [0.99, 19.6, 32.38], [1.0, 15.26, 53.29], [3.08, 17.4, 53.34], [3.08, 17.4, 50.34], [0.99, 15.25, 50.37], [0.99, 15.24, 47.35], [3.08, 17.39, 47.35], [3.08, 17.39, 44.31], [0.99, 15.24, 44.31], [0.99, 15.24, 41.27], [3.08, 17.39, 41.27], [3.08, 17.39, 38.23], [0.99, 15.24, 38.23], [1.0, 15.25, 35.24], [3.08, 17.4, 35.32], [3.08, 17.52, 32.38], [0.99, 15.41, 32.36], [1.0, 10.95, 53.29], [3.08, 13.1, 53.34], [3.08, 13.1, 50.34], [0.99, 10.95, 50.37], [0.99, 10.94, 47.35], [3.08, 13.09, 47.35], [3.08, 13.09, 44.31], [0.99, 10.94, 44.31], [0.99, 10.94, 41.27], [3.08, 13.09, 41.27], [3.08, 13.09, 38.23], [0.99, 10.94, 38.23], [0.99, 10.97, 35.15], [3.08, 13.1, 35.09], [3.08, 13.26, 31.93], [0.99, 10.98, 32.17], [1.0, 6.65, 53.29], [3.08, 8.8, 53.34], [3.08, 8.8, 50.34], [0.99, 6.65, 50.37], [0.99, 6.64, 47.35], [3.08, 8.79, 47.35], [3.08, 8.79, 44.31], [0.99, 6.64, 44.31], [0.99, 6.64, 41.27], [3.08, 8.79, 41.27], [3.08, 8.79, 38.23], [0.99, 6.64, 38.23], [1.0, 6.63, 35.24], [3.08, 8.81, 35.15], [3.08, 8.73, 32.14], [0.99, 6.55, 32.42]], "relaxed_positions_A": [[3.13, 4.97, 7.14], [1.04, 7.09, 7.97], [3.13, 2.05, 8.25], [1.04, 10.36, 8.7], [3.12, 4.95, 9.57], [3.13, 9.57, 9.77], [1.04, 3.57, 10.27], [3.13, 7.22, 10.59], [1.04, 1.12, 10.86], [1.04, 5.89, 11.17], [3.13, 0.39, 11.87], [1.04, 8.85, 12.68], [3.13, 3.47, 12.84], [1.04, 5.8, 13.63], [3.13, 0.47, 14.4], [3.13, 6.57, 14.62], [1.04, 1.82, 14.93], [3.13, 8.93, 15.35], [1.04, 4.18, 15.66], [1.04, 10.29, 15.88], [3.13, 4.96, 16.65], [1.04, 7.28, 17.44], [3.13, 1.91, 17.6], [1.04, 10.33, 18.38], [3.13, 4.91, 19.16], [3.13, 9.55, 19.37], [1.04, 3.55, 19.69], [3.13, 7.2, 20.1], [1.04, 1.2, 20.42], [1.04, 5.84, 20.63], [3.13, 0.42, 21.41], [1.04, 8.85, 22.19], [3.13, 3.47, 22.35], [1.04, 5.8, 23.14], [3.13, 0.47, 23.91], [3.13, 6.57, 24.13], [1.04, 1.82, 24.44], [3.13, 8.93, 24.86], [1.05, 4.14, 25.18], [1.04, 10.26, 25.24], [3.14, 4.9, 26.08], [1.04, 7.22, 26.87], [3.16, 1.91, 27.3], [1.04, 10.31, 27.79], [3.22, 5.02, 28.62], [3.13, 9.7, 28.81], [1.12, 3.92, 29.17], [3.07, 7.37, 29.34], [1.03, 1.7, 30.25], [0.97, 6.37, 30.24], [3.13, 15.72, 7.14], [1.04, 17.84, 7.97], [3.13, 12.8, 8.25], [1.04, 21.11, 8.7], [3.12, 15.71, 9.57], [3.13, 20.32, 9.77], [1.04, 14.32, 10.27], [3.13, 17.97, 10.59], [1.04, 11.87, 10.86], [1.04, 16.64, 11.17], [3.13, 11.15, 11.87], [1.04, 19.6, 12.68], [3.13, 14.22, 12.84], [1.04, 16.55, 13.63], [3.13, 11.22, 14.4], [3.13, 17.32, 14.62], [1.04, 12.57, 14.93], [3.13, 19.68, 15.35], [1.04, 14.93, 15.66], [1.04, 21.04, 15.88], [3.13, 15.71, 16.65], [1.04, 18.03, 17.44], [3.13, 12.66, 17.6], [1.04, 21.08, 18.38], [3.13, 15.66, 19.16], [3.13, 20.31, 19.37], [1.04, 14.31, 19.69], [3.13, 17.95, 20.1], [1.04, 11.95, 20.42], [1.04, 16.59, 20.63], [3.13, 11.17, 21.41], [1.04, 19.6, 22.19], [3.13, 14.22, 22.35], [1.04, 16.55, 23.14], [3.13, 11.22, 23.91], [3.13, 17.32, 24.13], [1.04, 12.57, 24.44], [3.13, 19.68, 24.86], [1.04, 14.95, 25.2], [1.04, 21.0, 25.1], [3.13, 15.7, 26.17], [1.05, 18.04, 27.06], [3.13, 12.65, 27.05], [1.08, 21.28, 28.75], [3.06, 15.38, 28.8], [3.17, 20.15, 29.21], [1.03, 13.93, 29.17], [3.15, 17.71, 29.45], [1.02, 10.8, 30.06], [0.96, 16.13, 30.24], [0.98, 2.36, 53.4], [3.07, 4.5, 53.45], [3.07, 4.5, 50.45], [0.97, 2.35, 50.48], [0.98, 2.34, 47.46], [3.07, 4.49, 47.46], [3.07, 4.49, 44.42], [0.98, 2.34, 44.42], [0.98, 2.34, 41.38], [3.07, 4.49, 41.38], [3.07, 4.49, 38.34], [0.98, 2.34, 38.34], [0.98, 2.35, 35.33], [3.07, 4.48, 35.25], [3.06, 4.42, 32.13], [0.97, 2.25, 32.4], [0.98, 19.56, 53.4], [3.07, 0.2, 53.45], [3.07, 0.2, 50.45], [0.97, 19.55, 50.48], [0.98, 19.55, 47.46], [3.07, 0.19, 47.46], [3.07, 0.19, 44.42], [0.98, 19.55, 44.42], [0.98, 19.55, 41.38], [3.07, 0.19, 41.38], [3.07, 0.19, 38.34], [0.98, 19.55, 38.34], [0.98, 19.55, 35.38], [3.07, 0.2, 35.34], [3.06, 0.11, 32.4], [0.98, 19.6, 32.45], [0.98, 15.26, 53.4], [3.07, 17.41, 53.45], [3.07, 17.4, 50.45], [0.97, 15.25, 50.48], [0.98, 15.25, 47.46], [3.07, 17.4, 47.46], [3.07, 17.4, 44.42], [0.98, 15.25, 44.42], [0.98, 15.25, 41.38], [3.07, 17.4, 41.38], [3.07, 17.4, 38.34], [0.98, 15.25, 38.34], [0.98, 15.24, 35.31], [3.07, 17.39, 35.4], [3.07, 17.52, 32.44], [0.98, 15.4, 32.4], [0.98, 10.96, 53.4], [3.07, 13.11, 53.45], [3.07, 13.1, 50.45], [0.97, 10.95, 50.48], [0.98, 10.95, 47.46], [3.07, 13.1, 47.46], [3.07, 13.1, 44.42], [0.98, 10.95, 44.42], [0.98, 10.95, 41.38], [3.07, 13.1, 41.38], [3.07, 13.1, 38.34], [0.98, 10.95, 38.34], [0.98, 10.97, 35.24], [3.07, 13.09, 35.14], [3.07, 13.28, 31.95], [0.98, 10.97, 32.21], [0.98, 6.66, 53.4], [3.07, 8.8, 53.45], [3.07, 8.8, 50.45], [0.97, 6.65, 50.48], [0.98, 6.64, 47.46], [3.07, 8.8, 47.46], [3.07, 8.8, 44.42], [0.98, 6.64, 44.42], [0.98, 6.64, 41.38], [3.07, 8.8, 41.38], [3.07, 8.8, 38.34], [0.98, 6.64, 38.34], [0.98, 6.62, 35.32], [3.07, 8.81, 35.23], [3.07, 8.7, 32.24], [0.98, 6.55, 32.46]], "largest_force_eV_per_A": 0.05}, "notes_on_the_results": {"warnings": ["r²SCAN all but closes LaP's gap, so its edges are less sure.", "The crystals have begun to react or mix, and the values include that. These atoms have lost at least half of their shortest bonds to their own crystal, and are bonded to the other: 1 Cu of BaCu₂Se₂ (from Se to P)."]}, "run_times": ["structure search with the learned potential PET-MAD and D3 (180 atoms): 197 s on 16 vCPUs (Intel Xeon).", "r²SCAN+rVV10 potentials and edges of a bulk crystal in our DFT code, 2 runs (2 to 20 atoms): 5 to 10 s each on 16 vCPUs (AMD EPYC).", "HSE06 band edges of a bulk crystal in our DFT code (20 atoms): 23 s on 60 vCPUs (AMD EPYC).", "HSE06 band edges of a bulk crystal in our DFT code (2 atoms): 6 s on 16 vCPUs (AMD EPYC).", "r²SCAN+rVV10 relaxation of a slab in our DFT code, 7 runs (80 to 180 atoms): 257 to 3,011 s each on 16 vCPUs (AMD EPYC, Intel Xeon).", "r²SCAN+rVV10 single point of a slab in our DFT code, 3 runs (180 atoms): 375 to 632 s each on 60 vCPUs (AMD EPYC, Intel Xeon).", "r²SCAN+rVV10 single point of a slab in our DFT code, 4 runs (80 to 100 atoms): 147 to 225 s each on 16 vCPUs (AMD EPYC, Intel Xeon)."]}